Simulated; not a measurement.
{"formula": "TaO2", "space_group": "I4_1/a", "property": "effective masses", "method": {"name": "r²SCAN without spin–orbit coupling or phonons, as the bare bands' conductivity masses, averaged over each edge's carriers at 300 K", "program": "The DFT code and BoltzTraP2 26.3.1"}, "notes": ["A carrier's mass is the harmonic mean over directions.", "The distance to the next band is the least at one k-point, among the states within 0.1 eV of the edge.", "Spin–orbit coupling on its heavy atoms can change the masses markedly.", "Coordinates of k are in the reciprocal axes of the conventional cell."], "caution": "Some of these results are doubtful; see the notes after them.", "structure": {"origin_choice": 2, "cell": {"a": 9.696, "c": 5.95}, "sites": [["Ta", "16f", 0.0107, 0.0064, 0.2749], ["O", "16f", 0.102, 0.4019, 0.0077], ["O", "16f", 0.1099, 0.3844, 0.4852]], "relaxed_in": "r²SCAN", "starting_structure": "a guess, made by putting other elements into another crystal's structure, and relaxing or resizing it with learned potentials"}, "values": {"electron_mass_mₑ": 0.68, "electron_masses_by_direction_mₑ": {"in the ab plane": 0.54, "along c": 1.3}, "electron_density_of_states_mass_mₑ": 1.0, "effective_density_of_conduction_states_at_300_K_per_cm3": 2.6e+19, "conduction_bottom_at": "Γ", "distance_to_the_next_conduction_band_eV": 0.02, "hole_mass_mₑ": 3.1, "hole_masses_by_direction_mₑ": {"in the ab plane": 9.2, "along c": 1.4}, "hole_density_of_states_mass_mₑ": 6.8, "effective_density_of_valence_states_at_300_K_per_cm3": 4.4e+20, "valence_top_at": "zone-boundary point k = (0.5, 0, 0.5)", "distance_to_the_next_valence_band_eV": 0.0}, "ground_state": {"method": "r²SCAN", "program": "dft", "energy_above_hull_meV_per_atom": 40, "magnetic_order": "none"}, "notes_on_the_results": {"notes": ["The gap of these bands, 0.43 eV, is well under HSE06's with spin–orbit coupling, 1.07, so their edges may be other states than the real ones, or have other shapes.", "The remaining notes are on the crystal's structure and ground state.", "In r²SCAN, a gap as narrow as this crystal's is often half the real one, or less."], "on_the_method": {"known_error": "We have no test on bands as narrow as its holes', whose masses depend strongly on the functional, and whose real carriers often hop as small polarons."}}, "run_times": {"this_property": ["r²SCAN single point with band energies, 6 runs (24 atoms, 96 k-points): from 9 s (bands at 31 k-points) to 28 s (bands at 320 k-points) on 16 vCPUs (AMD EPYC), summing to 1.8 min.", "BoltzTraP2, band interpolation and Boltzmann transport (24 atoms, 8 bands, 539 irreducible k-points): 16 s on 4 vCPUs (AMD EPYC).", "Together these used 30 vCPU-minutes."]}}